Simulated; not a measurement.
{"formula": "La3AgO", "space_group": "Pnma", "property": "orbital make-up of the electronic states", "method": {"name": "r²SCAN+rVV10, with Löwdin's projections of the states", "program": "our DFT code", "known_error": "In our tests on 61 crystals, our DFT code and VASP agreed within 0.05 eV on a centre and 1 point on a share nine times in ten, but another choice of orbitals often changes a share by 10 to 60% of itself, and typically moves a centre by 0.1 eV, or by 0.3 for an early metal's d and 0.7 for a metal's p."}, "notes": ["Our DFT code projects the states on free atoms' orbitals, made orthogonal by Löwdin's method, and our own script averages over energy, so counts and shares are approximate.", "A shell's centre is the mean energy of the middle 80% of its filled states, over all its element's atoms, and its marks are the means around their 10% and 90% points. Its count includes its share of the bonds, so a formally empty shell has one too.", "What a shell has below the lowest energy that is counted, as in the 2s bands of N, O and F, is left out, so its count can be short.", "Energies are from the Fermi level, and states are counted down to −12 eV. A shell may have gaps between its marks, so its centre is a mean and needn't be a level. Weight in a distant band can pull a mark far out, and the centre too.", "Densities of states are of both spins, and are converged to about 5%, except beside narrow peaks and in dips. Those at the Fermi level are averaged over about 0.1 eV, so beside a steep edge they take in its tail.", "The rest of the states lies in shells that aren't named, such as most elements' outer s, or in no orbital, as between the atoms. Most metals' empty p shells aren't projected on, so their neighbours' counts and shares take in part of that weight.", "The d shell of La is wide enough to take in part of the neighbours' states, so its weight in the filled states and at the Fermi level can be too high.", "The f shell of La is empty in the free atom, so its count is mixed in from other states, and its weight in the filled states and at the Fermi level depends much on the projection."], "caution": "The crystal's structure or ground state is in some doubt; see the notes after the results.", "values": {"filled_shells": {"La 5d": {"electrons_per_atom": 2.1, "centre_eV": -1.64, "lower_mark_eV": -5.4, "upper_mark_eV": -0.2}, "La 4f": {"electrons_per_atom": 0.1, "centre_eV": -2.34, "lower_mark_eV": -5.4, "upper_mark_eV": -0.2}, "Ag 4d": {"electrons_per_atom": 9.6, "centre_eV": -5.19, "lower_mark_eV": -5.3, "upper_mark_eV": -5.1}, "O 2p": {"electrons_per_atom": 4.7, "centre_eV": -5.21, "lower_mark_eV": -5.8, "upper_mark_eV": -4.6}}, "states_at_the_fermi_level_per_eV_per_atom": 0.67, "mean_states_per_eV_per_atom_in_ranges_from_the_fermi_level": {"−1.5 to 0 eV": 0.74, "−0.3 to 0 eV": 0.71, "0 to 0.3 eV": 0.69, "0 to 1.5 eV": 1.14}, "shares_at_the_fermi_level_percent": {"La 5d": 78, "La 4f": 7, "Ag 4d": 2, "O 2p": 1, "the rest": 12}, "states_at_the_fermi_level_per_eV_per_atom_of_its_element": {"La 5d": 0.86, "La 4f": 0.08, "Ag 4d": 0.08, "O 2p": 0.028}}, "structure": {"cell": {"a": 7.306, "b": 10.206, "c": 6.81}, "sites": [["La", "4c", 0.0156, 0.25, 0.1026], ["La", "8d", 0.2088, 0.0445, 0.7007], ["Ag", "4c", 0.4344, 0.25, 0.9543], ["O", "4a", 0, 0, 0]], "relaxed_in": "r²SCAN+rVV10", "starting_structure": "a guess, made by putting other elements into another crystal's structure, and relaxing or resizing it with learned potentials"}, "ground_state": {"method": "r²SCAN+rVV10", "program": "our DFT code", "energy_above_hull_meV_per_atom": 20, "magnetic_order": "none"}, "notes_on_the_results": {"notes": ["Within 1.5 eV of the Fermi level the density of states, per eV and atom and averaged over about 0.1 eV, is highest (1.61) at the upper end of that range. Within 1.5 eV of the Fermi level it is lowest (0.48) at the lower end of that range.", "The remaining notes are on the crystal's structure and ground state.", "Learned potentials relaxed some other structures of this formula and put them higher, and DFT didn't calculate them, so one may still be lower."]}, "run_times": {"this_property": ["Our DFT code, r²SCAN+rVV10 single point with density of states (20 atoms, 100 k-points, 630-point k-mesh for the density of states): 59 s on 16 vCPUs (AMD EPYC)."]}}